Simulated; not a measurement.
{"material": "amorphous Al₆₂Si₃₁Ta₇ oxide", "family": "silicate, aluminate and oxynitride glasses", "design": {"Al": 62, "Mg": 0, "Sr": 0, "La": 0, "Y": 0, "Sc": 0, "Ta": 7, "Ti": 0, "nitrogen": 0}, "nominal_atomic_percent": {"Al": 22.75, "Si": 11.38, "Ta": 2.57, "O": 63.3}, "method": "One small cell of this glass, which a learned potential quenched from the melt. r²SCAN in the DFT code relaxed the atoms without spin, in a cell whose volume the potential had set, and HSE06 was run on the result. A gap lies between a cell's highest filled and lowest empty levels at Γ, so tail and defect states count. The formation energy is from the elements' crystals and O₂ and N₂ molecules, with no correction. The quench is many orders of magnitude faster than any real melt's, and the glass has no hydrogen or pores, so a deposited film may be denser or lighter. This composition may crystallise or unmix when it is really melted.", "check_against_measurements": "None of these values has been checked against measurements.", "atoms_in_the_cell": {"Al": 18, "O": 50, "Si": 9, "Ta": 2}, "shows_crystalline_order": false, "formation_energy_ev_per_atom": -3.009, "r2scan_gap_ev": 3.952, "hse06_gap_ev": 5.172, "relaxation": {"converged": true, "steps": 8, "energy_change_ev": -0.125, "largest_force_left_ev_per_angstrom": 0.054}, "structure_from_the_learned_potential": {"cubic_cell_side_angstrom": 10.093, "positions_angstrom": {"Al": [[0.303, 9.595, 0.515], [4.82, 4.981, 6.103], [1.428, 8.882, 2.857], [3.023, 4.012, 3.163], [6.142, 7.403, 0.568], [4.612, 5.208, 9.118], [2.955, 6.493, 1.066], [8.851, 7.446, 1.51], [4.653, 7.653, 6.676], [0.458, 3.511, 4.935], [0.947, 6.263, 3.343], [1.911, 4.208, 0.105], [0.747, 7.493, 8.945], [8.489, 1.657, 8.929], [8.266, 2.174, 3.345], [7.554, 2.772, 6.218], [2.795, 1.284, 1.395], [3.244, 2.722, 7.703]], "O": [[6.195, 4.495, 9.228], [9.692, 1.114, 0.209], [1.657, 2.501, 0.774], [4.717, 6.1, 7.606], [1.513, 4.653, 3.888], [0.135, 4.119, 0.042], [9.719, 2.653, 2.489], [8.84, 2.825, 4.951], [0.245, 4.695, 6.193], [0.536, 7.196, 7.106], [9.563, 8.014, 10.028], [1.573, 2.21, 5.048], [4.639, 6.377, 0.477], [2.213, 7.279, 2.429], [9.443, 0.791, 7.732], [9.078, 5.752, 8.343], [4.535, 1.564, 8.016], [3.127, 2.185, 2.988], [0.932, 7.64, 4.519], [4.321, 0.918, 0.612], [2.269, 9.95, 3.91], [6.642, 1.322, 5.92], [2.801, 4.782, 1.571], [3.283, 3.992, 9.088], [7.007, 8.331, 1.898], [4.019, 1.155, 5.34], [5.534, 8.549, 9.467], [7.893, 0.512, 3.115], [8.262, 6.347, 5.966], [7.666, 8.178, 4.348], [6.978, 5.673, 3.643], [1.88, 9.889, 1.359], [5.264, 9.299, 6.75], [1.905, 6.394, 9.73], [6.37, 4.074, 5.614], [1.861, 1.664, 7.893], [9.864, 8.892, 2.173], [2.997, 7.651, 6.213], [5.634, 6.713, 5.487], [7.0, 0.84, 9.288], [7.581, 6.305, 0.462], [8.08, 3.15, 7.882], [1.19, 9.616, 6.345], [9.599, 6.204, 2.45], [4.554, 4.55, 3.909], [5.644, 9.673, 4.079], [1.185, 9.3, 8.883], [6.772, 3.071, 3.1], [3.616, 3.837, 6.444], [8.259, 2.943, 0.324]], "Si": [[7.048, 9.281, 3.305], [9.543, 5.899, 6.809], [6.182, 4.275, 3.927], [9.971, 2.648, 0.896], [2.706, 1.301, 4.406], [1.494, 8.092, 5.973], [7.164, 6.747, 4.85], [0.901, 0.399, 7.707], [5.425, 0.348, 5.549]], "Ta": [[5.266, 0.334, 9.187], [8.018, 4.618, 9.507]]}}, "structure_relaxed_by_dft": {"cubic_cell_side_angstrom": 10.093, "positions_angstrom": {"Al": [[0.298, 9.612, 0.515], [4.868, 4.979, 6.129], [1.414, 8.892, 2.848], [3.021, 4.007, 3.172], [6.137, 7.413, 0.541], [4.56, 5.244, 9.11], [2.938, 6.502, 1.07], [8.869, 7.436, 1.489], [4.652, 7.664, 6.648], [0.458, 3.504, 4.956], [0.935, 6.255, 3.339], [1.939, 4.133, 0.13], [0.777, 7.549, 8.937], [8.485, 1.66, 8.931], [8.274, 2.166, 3.345], [7.554, 2.758, 6.215], [2.806, 1.269, 1.457], [3.272, 2.683, 7.707]], "O": [[6.159, 4.533, 9.164], [9.708, 1.155, 0.181], [1.677, 2.475, 0.813], [4.667, 6.124, 7.595], [1.504, 4.642, 3.893], [0.171, 4.116, 0.039], [9.724, 2.659, 2.485], [8.845, 2.827, 4.952], [0.268, 4.689, 6.226], [0.538, 7.199, 7.118], [9.573, 8.025, 10.01], [1.559, 2.187, 5.095], [4.63, 6.376, 0.486], [2.199, 7.278, 2.439], [9.419, 0.817, 7.709], [9.011, 5.73, 8.306], [4.512, 1.489, 8.096], [3.101, 2.188, 3.036], [0.885, 7.63, 4.521], [4.374, 0.937, 0.752], [2.267, 9.942, 3.917], [6.646, 1.319, 5.883], [2.783, 4.79, 1.58], [3.287, 3.976, 9.097], [6.996, 8.353, 1.859], [4.02, 1.14, 5.356], [5.478, 8.559, 9.469], [7.933, 0.497, 3.097], [8.308, 6.327, 5.884], [7.655, 8.168, 4.3], [6.983, 5.646, 3.62], [1.882, 9.882, 1.358], [5.303, 9.27, 6.668], [1.942, 6.471, 9.714], [6.388, 4.075, 5.608], [1.832, 1.701, 7.885], [9.867, 8.879, 2.144], [2.988, 7.681, 6.181], [5.649, 6.688, 5.484], [7.024, 0.841, 9.394], [7.567, 6.29, 0.459], [8.051, 3.132, 7.893], [1.166, 9.622, 6.347], [9.607, 6.182, 2.418], [4.56, 4.538, 3.909], [5.646, 9.706, 4.017], [1.189, 9.346, 8.885], [6.762, 3.041, 3.111], [3.704, 3.802, 6.479], [8.247, 3.002, 0.355]], "Si": [[7.05, 9.293, 3.275], [9.552, 5.904, 6.803], [6.183, 4.253, 3.925], [9.987, 2.668, 0.896], [2.697, 1.286, 4.442], [1.479, 8.102, 5.951], [7.167, 6.736, 4.814], [0.882, 0.421, 7.694], [5.436, 0.332, 5.508]], "Ta": [[5.287, 0.364, 9.327], [7.964, 4.614, 9.482]]}}, "run_times": ["a learned potential's quench at 7 K/ps in LAMMPS, 4 melts to a run, 4 runs (398 to 403 atoms): 2,643 to 5,049 s each on 4 vCPUs (AMD EPYC, Intel Xeon).", "a learned potential's quench of 6 small cells in LAMMPS (79 atoms): 306 s on 4 vCPUs (AMD EPYC).", "r²SCAN relaxation, 6 runs (79 atoms): 18 to 48 s each on 16 vCPUs (AMD EPYC).", "r²SCAN single point, 6 runs (79 atoms): 6 to 20 s each on 16 vCPUs (AMD EPYC, Intel Xeon).", "HSE06 single point, 6 runs (79 atoms): 11 to 34 s each on 16 vCPUs (AMD EPYC, Intel Xeon)."]}